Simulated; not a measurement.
{"series": "Diffusion of Mg along interfaces of Cu (fcc)", "what_changes": "the liner or cap", "about": "These values are gathered from the members' own records, and the series may have further members that aren't given here. A pair of members is compared in the methods that have both. The methods disagree on it if two put it in opposite orders, each by more than any stated margin, and it's otherwise too close to tell if one is within that margin. Signs are counted likewise. A percentage is null where the mean size is within the margin. Agreement between methods doesn't show that they're right.", "quantities": [{"quantity": "activation energy in the easiest direction, in eV", "methods_and_checks": [{"for": ["coincidence interface of Cu(001) with TiN(001)", "coincidence interface of Cu(111) with Al-terminated α-Al2O3(0001)", "coincidence interface of Cu(111) with C-terminated 3C-SiC(-1-1-1)", "coincidence interface of Cu(111) with N-terminated TiN(111)", "coincidence interface of Cu(111) with N-terminated WC-type TaN(0001)", "coincidence interface of Cu(111) with N-terminated wurtzite AlN(000-1)", "coincidence interface of Cu(111) with O-terminated α-quartz SiO2(0001)", "coincidence interface of Cu(111) with Ru(0001)", "coincidence interface of Cu(111) with Si-terminated 3C-SiC(111)", "coincidence interface of Cu(111) with Ta-terminated WC-type TaN(0001)", "coincidence interface of Cu(111) with Ta-terminated trigonal Ta2N(0001)", "coincidence interface of Cu(111) with Ti(0001)", "coincidence interface of Cu(111) with Ti-terminated TiN(111)", "coincidence interface of Cu(111) with bcc Ta(110)", "coincidence interface of Cu(111) with β-Si3N4(0001)"], "about": "r²SCAN forms and saddles in the DFT code, from a learned potential's search, with the other methods as single points on those structures, scaled to their own lattices. They're at 0 K, with one defect in a small periodic cell. Each activation energy counts from the lowest state in its own cell, so an interface that binds the mover can have a higher one than the crystal and still carry more. H, B, C, N and O were made to travel only as interstitials. Guests weren't tried inside the liner or cap. This sort missed its lab check, of activation energies along wires' interfaces. Differences between liners or caps were off by 0.39 eV, or 128% of their measured size. Real liners and caps are often amorphous, and ours are crystals."}, {"for": ["coincidence interface of Cu(111) with two sheets of graphene"], "about": "r²SCAN+rVV10 forms and saddles in the DFT code, from a learned potential's search, with the other methods as single points on those structures, scaled to their own lattices. They're at 0 K, with one defect in a small periodic cell. Each activation energy counts from the lowest state in its own cell, so an interface that binds the mover can have a higher one than the crystal and still carry more. H, B, C, N and O were made to travel only as interstitials. Guests weren't tried inside the liner or cap. This sort missed its lab check, of activation energies along wires' interfaces. Differences between liners or caps were off by 0.39 eV, or 128% of their measured size. Real liners and caps are often amorphous, and ours are crystals."}], "members": [{"member": "coincidence interface of Cu(001) with TiN(001)", "note": "For Mg as an interstitial, or on a site beside an interstitial Cu atom, at the interface: in this narrow cell it can travel through its periodic image, by a closed row of displaced atoms or by leaving a part of itself behind, which is no lone defect's route. Such forms, and the hops whose proposed paths do so, were set aside. ", "r²SCAN": 1.31, "PBEsol": 1.28, "RPBE": 1.15}, {"member": "coincidence interface of Cu(111) with Al-terminated α-Al2O3(0001)", "note": "For Mg in place of Cu, with one Cu vacancy, at the interface: the host can rebuild around it into a structure that is 0.65 eV lower in r²SCAN, at the relaxations' settings. That was set aside, so its forms here are only metastable, and a route through rebuilt ones might have a lower top. For Mg as an interstitial, or on a site beside an interstitial Cu atom, at the interface: the host can rebuild around it into a structure that is 0.66 eV lower in r²SCAN, at the relaxations' settings. That was set aside, so its forms here are only metastable, and a route through rebuilt ones might have a lower top. ", "r²SCAN": 1.74, "PBEsol": 1.7, "RPBE": 1.46}, {"member": "coincidence interface of Cu(111) with C-terminated 3C-SiC(-1-1-1)", "r²SCAN": 1.29, "PBEsol": 1.47, "RPBE": 1.04}, {"member": "coincidence interface of Cu(111) with N-terminated TiN(111)", "note": "For Mg on a site, at the interface: in its lowest form the two sides have sheared by 0.4 Å, which one defect couldn't do to a wide interface, so its energy depends on the cell's coverage. For Mg in place of Cu, with one Cu vacancy, at the interface: in its lowest form the two sides have sheared by 0.4 Å, which one defect couldn't do to a wide interface, so its energy depends on the cell's coverage.", "r²SCAN": 0.82, "PBEsol": 1.01, "RPBE": 0.82}, {"member": "coincidence interface of Cu(111) with N-terminated WC-type TaN(0001)", "r²SCAN": 0.87, "PBEsol": 0.99, "RPBE": 0.88}, {"member": "coincidence interface of Cu(111) with N-terminated wurtzite AlN(000-1)", "r²SCAN": 1.3, "PBEsol": 1.31, "RPBE": 1.28}, {"member": "coincidence interface of Cu(111) with O-terminated α-quartz SiO2(0001)", "note": "For Mg as an interstitial, or on a site beside an interstitial Cu atom, at the interface: in this narrow cell it can travel through its periodic image, by a closed row of displaced atoms or by leaving a part of itself behind, which is no lone defect's route. Such forms, and the hops whose proposed paths do so, were set aside. ", "r²SCAN": 1.67, "PBEsol": 1.89, "RPBE": 1.46}, {"member": "coincidence interface of Cu(111) with Ru(0001)", "note": "This cell has three times the area of our usual one for this interface, in which a defect can join its own image, so other movers' values in that one aren't strictly comparable.", "r²SCAN": 1.47, "PBEsol": 1.57, "RPBE": 1.35}, {"member": "coincidence interface of Cu(111) with Si-terminated 3C-SiC(111)", "r²SCAN": 1.71, "PBEsol": 1.89, "RPBE": 1.44}, {"member": "coincidence interface of Cu(111) with Ta-terminated WC-type TaN(0001)", "r²SCAN": 1.2, "PBEsol": 1.34, "RPBE": 1.08}, {"member": "coincidence interface of Cu(111) with Ta-terminated trigonal Ta2N(0001)", "note": "This cell has three times the area of our usual one for this interface, in which a defect can join its own image, so other movers' values in that one aren't strictly comparable.", "r²SCAN": 1.6, "PBEsol": 1.68, "RPBE": 1.43}, {"member": "coincidence interface of Cu(111) with Ti(0001)", "note": "For Mg in place of Cu, with one Cu vacancy, at the interface: in its lowest form the two sides have sheared by 0.4 Å, which one defect couldn't do to a wide interface, so its energy depends on the cell's coverage. For Mg as an interstitial, or on a site beside an interstitial Cu atom, at the interface: in this narrow cell its displaced atoms can form a row that closes on its own image, which is no lone defect. Such forms were set aside, with the hops whose proposed paths pass them, though one such form lies 1.01 eV lower in r²SCAN, at the relaxations' settings. For Mg as an interstitial, or on a site beside an interstitial Cu atom, at the interface: at its highest point in either direction the two sides have sheared by 0.4 Å, which one defect couldn't do to a wide interface, so that barrier may depend on the cell's width. For Mg as an interstitial, or on a site beside an interstitial Cu atom, at the interface: the host can rebuild around it into a structure that is 0.29 eV lower in r²SCAN, at the relaxations' settings. That was set aside, so its forms here are only metastable, and a route through rebuilt ones might have a lower top.", "r²SCAN": 1.61, "PBEsol": 1.68, "RPBE": 1.39}, {"member": "coincidence interface of Cu(111) with Ti-terminated TiN(111)", "r²SCAN": 1.47, "PBEsol": 1.56, "RPBE": 1.3}, {"member": "coincidence interface of Cu(111) with bcc Ta(110)", "r²SCAN": 1.64, "PBEsol": 1.72, "RPBE": 1.44}, {"member": "coincidence interface of Cu(111) with two sheets of graphene", "note": "For Mg on a site, at the interface: in RPBE+D4, the program warns that its dispersion energy at its lowest form may not compare with other structures'. For Mg as an interstitial, or on a site beside an interstitial Cu atom, at the interface: in RPBE+D4, the point that the search took for its top along [-101] lies under its lowest form or another point of that route, so no barrier is given, nor any value that this route might decide. For Mg as an interstitial, or on a site beside an interstitial Cu atom, at the interface: in RPBE+D4, the program warns that its dispersion energy at its highest point along [-101] may not compare with other structures'.", "r²SCAN+rVV10": 0.98, "rev-vdW-DF2": 0.96}, {"member": "coincidence interface of Cu(111) with β-Si3N4(0001)", "note": "For Mg in place of Cu, with one Cu vacancy, at the interface: at its highest point in either direction the two sides have sheared by 0.4 Å, which one defect couldn't do to a wide interface, so that barrier may depend on the cell's width. For Mg as an interstitial, or on a site beside an interstitial Cu atom, at the interface: in this narrow cell it can travel through its periodic image, by a closed row of displaced atoms or by leaving a part of itself behind, which is no lone defect's route. Such forms, and the hops whose proposed paths do so, were set aside. ", "r²SCAN": 1.84, "PBEsol": 1.75, "RPBE": 1.69}], "agreement": {"margin": 0.05, "all methods": {"on_each_member's_sign": {"agree": 16, "disagree": 0}, "on_each_pair's_order": {"agree": 77, "disagree": 6, "too_close_to_tell": 22}}, "PBEsol against r²SCAN": {"on_each_member's_sign": {"agree": 15, "disagree": 0}, "on_each_pair's_order": {"agree": 84, "disagree": 4, "too_close_to_tell": 17}, "mean_difference": 0.0867, "mean_absolute_difference_as_percent_of_the_mean_size": 7.5, "mean_absolute_difference_in_changes_between_members_as_percent_of_their_mean_size": 30.7}, "RPBE against r²SCAN": {"on_each_member's_sign": {"agree": 15, "disagree": 0}, "on_each_pair's_order": {"agree": 84, "disagree": 0, "too_close_to_tell": 21}, "mean_difference": -0.155, "mean_absolute_difference_as_percent_of_the_mean_size": 10.9, "mean_absolute_difference_in_changes_between_members_as_percent_of_their_mean_size": 30.7}}}, {"quantity": "segregation energy of the lowest state, in eV (negative where it's bound)"}, {"quantity": "activation energy in the easiest direction less the perfect crystal's, in eV", "methods_and_checks": [{"for": ["coincidence interface of Cu(001) with TiN(001)", "coincidence interface of Cu(111) with Al-terminated α-Al2O3(0001)", "coincidence interface of Cu(111) with C-terminated 3C-SiC(-1-1-1)", "coincidence interface of Cu(111) with N-terminated TiN(111)", "coincidence interface of Cu(111) with N-terminated WC-type TaN(0001)", "coincidence interface of Cu(111) with N-terminated wurtzite AlN(000-1)", "coincidence interface of Cu(111) with O-terminated α-quartz SiO2(0001)", "coincidence interface of Cu(111) with Ru(0001)", "coincidence interface of Cu(111) with Si-terminated 3C-SiC(111)", "coincidence interface of Cu(111) with Ta-terminated WC-type TaN(0001)", "coincidence interface of Cu(111) with Ta-terminated trigonal Ta2N(0001)", "coincidence interface of Cu(111) with Ti(0001)", "coincidence interface of Cu(111) with Ti-terminated TiN(111)", "coincidence interface of Cu(111) with bcc Ta(110)", "coincidence interface of Cu(111) with β-Si3N4(0001)"], "about": "r²SCAN forms and saddles in the DFT code, from a learned potential's search, with the other methods as single points on those structures, scaled to their own lattices. They're at 0 K, with one defect in a small periodic cell. Each activation energy counts from the lowest state in its own cell, so an interface that binds the mover can have a higher one than the crystal and still carry more. H, B, C, N and O were made to travel only as interstitials. Guests weren't tried inside the liner or cap. This sort missed its lab check, of activation energies along wires' interfaces. Differences between liners or caps were off by 0.39 eV, or 128% of their measured size. Real liners and caps are often amorphous, and ours are crystals."}, {"for": ["coincidence interface of Cu(111) with two sheets of graphene"], "about": "r²SCAN+rVV10 forms and saddles in the DFT code, from a learned potential's search, with the other methods as single points on those structures, scaled to their own lattices. They're at 0 K, with one defect in a small periodic cell. Each activation energy counts from the lowest state in its own cell, so an interface that binds the mover can have a higher one than the crystal and still carry more. H, B, C, N and O were made to travel only as interstitials. Guests weren't tried inside the liner or cap. This sort missed its lab check, of activation energies along wires' interfaces. Differences between liners or caps were off by 0.39 eV, or 128% of their measured size. Real liners and caps are often amorphous, and ours are crystals."}], "members": [{"member": "coincidence interface of Cu(001) with TiN(001)", "note": "For Mg as an interstitial, or on a site beside an interstitial Cu atom, at the interface: in this narrow cell it can travel through its periodic image, by a closed row of displaced atoms or by leaving a part of itself behind, which is no lone defect's route. Such forms, and the hops whose proposed paths do so, were set aside. ", "r²SCAN": -0.47, "PBEsol": -0.6, "RPBE": -0.4}, {"member": "coincidence interface of Cu(111) with Al-terminated α-Al2O3(0001)", "note": "For Mg in place of Cu, with one Cu vacancy, at the interface: the host can rebuild around it into a structure that is 0.65 eV lower in r²SCAN, at the relaxations' settings. That was set aside, so its forms here are only metastable, and a route through rebuilt ones might have a lower top. For Mg as an interstitial, or on a site beside an interstitial Cu atom, at the interface: the host can rebuild around it into a structure that is 0.66 eV lower in r²SCAN, at the relaxations' settings. That was set aside, so its forms here are only metastable, and a route through rebuilt ones might have a lower top. ", "r²SCAN": -0.05, "PBEsol": -0.18, "RPBE": -0.09}, {"member": "coincidence interface of Cu(111) with C-terminated 3C-SiC(-1-1-1)", "r²SCAN": -0.5, "PBEsol": -0.41, "RPBE": -0.5}, {"member": "coincidence interface of Cu(111) with N-terminated TiN(111)", "note": "For Mg on a site, at the interface: in its lowest form the two sides have sheared by 0.4 Å, which one defect couldn't do to a wide interface, so its energy depends on the cell's coverage. For Mg in place of Cu, with one Cu vacancy, at the interface: in its lowest form the two sides have sheared by 0.4 Å, which one defect couldn't do to a wide interface, so its energy depends on the cell's coverage.", "r²SCAN": -0.97, "PBEsol": -0.87, "RPBE": -0.72}, {"member": "coincidence interface of Cu(111) with N-terminated WC-type TaN(0001)", "r²SCAN": -0.91, "PBEsol": -0.89, "RPBE": -0.66}, {"member": "coincidence interface of Cu(111) with N-terminated wurtzite AlN(000-1)", "r²SCAN": -0.48, "PBEsol": -0.57, "RPBE": -0.27}, {"member": "coincidence interface of Cu(111) with O-terminated α-quartz SiO2(0001)", "note": "For Mg as an interstitial, or on a site beside an interstitial Cu atom, at the interface: in this narrow cell it can travel through its periodic image, by a closed row of displaced atoms or by leaving a part of itself behind, which is no lone defect's route. Such forms, and the hops whose proposed paths do so, were set aside. ", "r²SCAN": -0.11, "PBEsol": 0.01, "RPBE": -0.09}, {"member": "coincidence interface of Cu(111) with Ru(0001)", "note": "This cell has three times the area of our usual one for this interface, in which a defect can join its own image, so other movers' values in that one aren't strictly comparable.", "r²SCAN": -0.31, "PBEsol": -0.3, "RPBE": -0.2}, {"member": "coincidence interface of Cu(111) with Si-terminated 3C-SiC(111)", "r²SCAN": -0.08, "PBEsol": 0.01, "RPBE": -0.11}, {"member": "coincidence interface of Cu(111) with Ta-terminated WC-type TaN(0001)", "r²SCAN": -0.59, "PBEsol": -0.54, "RPBE": -0.47}, {"member": "coincidence interface of Cu(111) with Ta-terminated trigonal Ta2N(0001)", "note": "This cell has three times the area of our usual one for this interface, in which a defect can join its own image, so other movers' values in that one aren't strictly comparable.", "r²SCAN": -0.19, "PBEsol": -0.2, "RPBE": -0.11}, {"member": "coincidence interface of Cu(111) with Ti(0001)", "note": "For Mg in place of Cu, with one Cu vacancy, at the interface: in its lowest form the two sides have sheared by 0.4 Å, which one defect couldn't do to a wide interface, so its energy depends on the cell's coverage. For Mg as an interstitial, or on a site beside an interstitial Cu atom, at the interface: in this narrow cell its displaced atoms can form a row that closes on its own image, which is no lone defect. Such forms were set aside, with the hops whose proposed paths pass them, though one such form lies 1.01 eV lower in r²SCAN, at the relaxations' settings. For Mg as an interstitial, or on a site beside an interstitial Cu atom, at the interface: at its highest point in either direction the two sides have sheared by 0.4 Å, which one defect couldn't do to a wide interface, so that barrier may depend on the cell's width. For Mg as an interstitial, or on a site beside an interstitial Cu atom, at the interface: the host can rebuild around it into a structure that is 0.29 eV lower in r²SCAN, at the relaxations' settings. That was set aside, so its forms here are only metastable, and a route through rebuilt ones might have a lower top.", "r²SCAN": -0.18, "PBEsol": -0.2, "RPBE": -0.15}, {"member": "coincidence interface of Cu(111) with Ti-terminated TiN(111)", "r²SCAN": -0.32, "PBEsol": -0.32, "RPBE": -0.25}, {"member": "coincidence interface of Cu(111) with bcc Ta(110)", "r²SCAN": -0.15, "PBEsol": -0.15, "RPBE": -0.1}, {"member": "coincidence interface of Cu(111) with two sheets of graphene", "note": "For Mg on a site, at the interface: in RPBE+D4, the program warns that its dispersion energy at its lowest form may not compare with other structures'. For Mg as an interstitial, or on a site beside an interstitial Cu atom, at the interface: in RPBE+D4, the point that the search took for its top along [-101] lies under its lowest form or another point of that route, so no barrier is given, nor any value that this route might decide. For Mg as an interstitial, or on a site beside an interstitial Cu atom, at the interface: in RPBE+D4, the program warns that its dispersion energy at its highest point along [-101] may not compare with other structures'.", "r²SCAN+rVV10": -0.93, "rev-vdW-DF2": -0.72}, {"member": "coincidence interface of Cu(111) with β-Si3N4(0001)", "note": "For Mg in place of Cu, with one Cu vacancy, at the interface: at its highest point in either direction the two sides have sheared by 0.4 Å, which one defect couldn't do to a wide interface, so that barrier may depend on the cell's width. For Mg as an interstitial, or on a site beside an interstitial Cu atom, at the interface: in this narrow cell it can travel through its periodic image, by a closed row of displaced atoms or by leaving a part of itself behind, which is no lone defect's route. Such forms, and the hops whose proposed paths do so, were set aside. ", "r²SCAN": 0.05, "PBEsol": -0.13, "RPBE": 0.15}], "agreement": {"margin": 0.05, "all methods": {"on_each_member's_sign": {"agree": 12, "disagree": 1, "too_close_to_tell": 3}, "on_each_pair's_order": {"agree": 77, "disagree": 6, "too_close_to_tell": 22}}, "PBEsol against r²SCAN": {"on_each_member's_sign": {"agree": 11, "disagree": 0, "too_close_to_tell": 4}, "on_each_pair's_order": {"agree": 84, "disagree": 4, "too_close_to_tell": 17}, "mean_difference": -0.00533, "mean_absolute_difference_as_percent_of_the_mean_size": 19.4, "mean_absolute_difference_in_changes_between_members_as_percent_of_their_mean_size": 30.8}, "RPBE against r²SCAN": {"on_each_member's_sign": {"agree": 13, "disagree": 0, "too_close_to_tell": 2}, "on_each_pair's_order": {"agree": 85, "disagree": 0, "too_close_to_tell": 20}, "mean_difference": 0.086, "mean_absolute_difference_as_percent_of_the_mean_size": 26.7, "mean_absolute_difference_in_changes_between_members_as_percent_of_their_mean_size": 30.4}}}, {"quantity": "activation energy of that mover's dilute flux in the easiest direction less the perfect crystal's, in eV (with the segregation energy counted)", "methods_and_checks": [{"for": ["coincidence interface of Cu(001) with TiN(001)", "coincidence interface of Cu(111) with Al-terminated α-Al2O3(0001)", "coincidence interface of Cu(111) with C-terminated 3C-SiC(-1-1-1)", "coincidence interface of Cu(111) with N-terminated TiN(111)", "coincidence interface of Cu(111) with N-terminated WC-type TaN(0001)", "coincidence interface of Cu(111) with N-terminated wurtzite AlN(000-1)", "coincidence interface of Cu(111) with O-terminated α-quartz SiO2(0001)", "coincidence interface of Cu(111) with Ru(0001)", "coincidence interface of Cu(111) with Si-terminated 3C-SiC(111)", "coincidence interface of Cu(111) with Ta-terminated WC-type TaN(0001)", "coincidence interface of Cu(111) with Ta-terminated trigonal Ta2N(0001)", "coincidence interface of Cu(111) with Ti(0001)", "coincidence interface of Cu(111) with Ti-terminated TiN(111)", "coincidence interface of Cu(111) with bcc Ta(110)", "coincidence interface of Cu(111) with β-Si3N4(0001)"], "about": "r²SCAN forms and saddles in the DFT code, from a learned potential's search, with the other methods as single points on those structures, scaled to their own lattices. They're at 0 K, with one defect in a small periodic cell. Each activation energy counts from the lowest state in its own cell, so an interface that binds the mover can have a higher one than the crystal and still carry more. H, B, C, N and O were made to travel only as interstitials. Guests weren't tried inside the liner or cap. This sort missed its lab check, of activation energies along wires' interfaces. Differences between liners or caps were off by 0.39 eV, or 128% of their measured size. Real liners and caps are often amorphous, and ours are crystals."}, {"for": ["coincidence interface of Cu(111) with two sheets of graphene"], "about": "r²SCAN+rVV10 forms and saddles in the DFT code, from a learned potential's search, with the other methods as single points on those structures, scaled to their own lattices. They're at 0 K, with one defect in a small periodic cell. Each activation energy counts from the lowest state in its own cell, so an interface that binds the mover can have a higher one than the crystal and still carry more. H, B, C, N and O were made to travel only as interstitials. Guests weren't tried inside the liner or cap. This sort missed its lab check, of activation energies along wires' interfaces. Differences between liners or caps were off by 0.39 eV, or 128% of their measured size. Real liners and caps are often amorphous, and ours are crystals."}], "members": [{"member": "coincidence interface of Cu(001) with TiN(001)", "note": "For Mg as an interstitial, or on a site beside an interstitial Cu atom, at the interface: in this narrow cell it can travel through its periodic image, by a closed row of displaced atoms or by leaving a part of itself behind, which is no lone defect's route. Such forms, and the hops whose proposed paths do so, were set aside. ", "r²SCAN": -1.18, "PBEsol": -1.31, "RPBE": -1.03}, {"member": "coincidence interface of Cu(111) with Al-terminated α-Al2O3(0001)", "note": "For Mg in place of Cu, with one Cu vacancy, at the interface: the host can rebuild around it into a structure that is 0.65 eV lower in r²SCAN, at the relaxations' settings. That was set aside, so its forms here are only metastable, and a route through rebuilt ones might have a lower top. For Mg as an interstitial, or on a site beside an interstitial Cu atom, at the interface: the host can rebuild around it into a structure that is 0.66 eV lower in r²SCAN, at the relaxations' settings. That was set aside, so its forms here are only metastable, and a route through rebuilt ones might have a lower top. "}, {"member": "coincidence interface of Cu(111) with C-terminated 3C-SiC(-1-1-1)", "r²SCAN": -1.55, "PBEsol": -1.38, "RPBE": -1.4}, {"member": "coincidence interface of Cu(111) with N-terminated TiN(111)", "note": "For Mg on a site, at the interface: in its lowest form the two sides have sheared by 0.4 Å, which one defect couldn't do to a wide interface, so its energy depends on the cell's coverage. For Mg in place of Cu, with one Cu vacancy, at the interface: in its lowest form the two sides have sheared by 0.4 Å, which one defect couldn't do to a wide interface, so its energy depends on the cell's coverage.", "r²SCAN": -2.07, "PBEsol": -1.89, "RPBE": -1.98}, {"member": "coincidence interface of Cu(111) with N-terminated WC-type TaN(0001)", "r²SCAN": -2.07, "PBEsol": -1.97, "RPBE": -1.77}, {"member": "coincidence interface of Cu(111) with N-terminated wurtzite AlN(000-1)", "r²SCAN": -2.39, "PBEsol": -2.59, "RPBE": -1.85}, {"member": "coincidence interface of Cu(111) with O-terminated α-quartz SiO2(0001)", "note": "For Mg as an interstitial, or on a site beside an interstitial Cu atom, at the interface: in this narrow cell it can travel through its periodic image, by a closed row of displaced atoms or by leaving a part of itself behind, which is no lone defect's route. Such forms, and the hops whose proposed paths do so, were set aside. ", "r²SCAN": -3.26, "PBEsol": -3.17, "RPBE": -2.75}, {"member": "coincidence interface of Cu(111) with Ru(0001)", "note": "This cell has three times the area of our usual one for this interface, in which a defect can join its own image, so other movers' values in that one aren't strictly comparable.", "r²SCAN": -0.54, "PBEsol": -0.5, "RPBE": -0.43}, {"member": "coincidence interface of Cu(111) with Si-terminated 3C-SiC(111)", "r²SCAN": -0.34, "PBEsol": -0.2, "RPBE": -0.35}, {"member": "coincidence interface of Cu(111) with Ta-terminated WC-type TaN(0001)", "r²SCAN": -0.62, "PBEsol": -0.57, "RPBE": -0.56}, {"member": "coincidence interface of Cu(111) with Ta-terminated trigonal Ta2N(0001)", "note": "This cell has three times the area of our usual one for this interface, in which a defect can join its own image, so other movers' values in that one aren't strictly comparable.", "r²SCAN": -0.33, "PBEsol": -0.35, "RPBE": -0.29}, {"member": "coincidence interface of Cu(111) with Ti(0001)", "note": "For Mg in place of Cu, with one Cu vacancy, at the interface: in its lowest form the two sides have sheared by 0.4 Å, which one defect couldn't do to a wide interface, so its energy depends on the cell's coverage. For Mg as an interstitial, or on a site beside an interstitial Cu atom, at the interface: in this narrow cell its displaced atoms can form a row that closes on its own image, which is no lone defect. Such forms were set aside, with the hops whose proposed paths pass them, though one such form lies 1.01 eV lower in r²SCAN, at the relaxations' settings. For Mg as an interstitial, or on a site beside an interstitial Cu atom, at the interface: at its highest point in either direction the two sides have sheared by 0.4 Å, which one defect couldn't do to a wide interface, so that barrier may depend on the cell's width. For Mg as an interstitial, or on a site beside an interstitial Cu atom, at the interface: the host can rebuild around it into a structure that is 0.29 eV lower in r²SCAN, at the relaxations' settings. That was set aside, so its forms here are only metastable, and a route through rebuilt ones might have a lower top.", "r²SCAN": -0.18, "PBEsol": -0.24, "RPBE": -0.21}, {"member": "coincidence interface of Cu(111) with Ti-terminated TiN(111)", "r²SCAN": -0.33, "PBEsol": -0.34, "RPBE": -0.31}, {"member": "coincidence interface of Cu(111) with bcc Ta(110)", "r²SCAN": -0.31, "PBEsol": -0.32, "RPBE": -0.3}, {"member": "coincidence interface of Cu(111) with two sheets of graphene", "note": "For Mg on a site, at the interface: in RPBE+D4, the program warns that its dispersion energy at its lowest form may not compare with other structures'. For Mg as an interstitial, or on a site beside an interstitial Cu atom, at the interface: in RPBE+D4, the point that the search took for its top along [-101] lies under its lowest form or another point of that route, so no barrier is given, nor any value that this route might decide. For Mg as an interstitial, or on a site beside an interstitial Cu atom, at the interface: in RPBE+D4, the program warns that its dispersion energy at its highest point along [-101] may not compare with other structures'.", "r²SCAN+rVV10": -1.46, "rev-vdW-DF2": -1.19}, {"member": "coincidence interface of Cu(111) with β-Si3N4(0001)", "note": "For Mg in place of Cu, with one Cu vacancy, at the interface: at its highest point in either direction the two sides have sheared by 0.4 Å, which one defect couldn't do to a wide interface, so that barrier may depend on the cell's width. For Mg as an interstitial, or on a site beside an interstitial Cu atom, at the interface: in this narrow cell it can travel through its periodic image, by a closed row of displaced atoms or by leaving a part of itself behind, which is no lone defect's route. Such forms, and the hops whose proposed paths do so, were set aside. ", "r²SCAN": -0.73, "PBEsol": -0.83, "RPBE": -0.62}]}]}